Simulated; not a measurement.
{"series": "Ag clusters on bare C54-TiSi₂(001)", "what_changes": "the number of atoms", "about": "These values are gathered from the members' own records, and the series may have further members that aren't given here. A pair of members is compared in the methods that have both. The methods disagree on it if two put it in opposite orders, each by more than any stated margin, and it's otherwise too close to tell if one is within that margin. Signs are counted likewise. A percentage is null where the mean size is within the margin. Agreement between methods doesn't show that they're right.", "quantities": [{"quantity": "energy per atom over the bulk metal, in eV", "methods_and_checks": ["Slab DFT in our DFT code, on the lowest flat and heaped clusters that a search with learned potentials and DFT found. Each semilocal method relaxed those, and any hybrid's or VASP's values are single points. A positive binding is a gain. One that breaks or much stretches a bond of the slab counts as reacted, and is used only where no other was found, or where most clusters react. A cluster is heaped if an atom sits on top of others, or stands over 1.2 Å above one and clearly further from the slab, so an upright one counts. Any other is called flat, and can be tilted, puckered or even three-dimensional. Either may be a saddle. This method missed our own marks against measurements. In r²SCAN+rVV10, dimers' binding on metals had a median error of 47% (0.09 eV; always guessing the measured median gives 34%), too strong in 6 of 14, with the right sign in 10 of 11 changes over 0.1 eV. Lone atoms' binding, nearly all on metals, had a median error of 26% (0.53 eV; always guessing the measured median gives 15%), too strong in 21 of 26, with the right sign in 48 of 62 changes over 0.1 eV. Whether the flat cluster of six is the lower gave the observed wetting in 50 of 59 pairs, and wrongly said 'wets' in 9 and 'does not wet' in 0, while guessing that metals alone are wetted gets 50. No nitride, silica or passivated face was among these. The search can miss a form's lowest cluster, and the slab, its mesh or a sheet's cell can be too small. A search of twice the effort from another seed, on 25 random pairs whose surface mostly stays intact, ended over 0.1 eV lower for 8 of 129 structures and as much higher for 1 (by at most 1.2 eV, or 11% of that one's binding against free atoms). It found 6 forms that the first hadn't, and missed 3. With a denser mesh (and a metal one layer thicker) or a wider sheet, the binding per atom of 12 clusters of four against free atoms moved by at most 0.09 eV (2%). Heaped less flat moved by at most 0.11 eV (10% of its mean size), but for one case whose new search missed the lowest heap, by 2.0 eV."], "members": [{"member": "2 atoms", "note": "The surface reacts, and a lower structure may well have been missed.", "r²SCAN+rVV10": -0.14, "RPBE": -0.11, "PBEsol": -0.08}, {"member": "3 atoms", "note": "The surface reacts, and a lower structure may well have been missed.", "r²SCAN+rVV10": 0.32, "RPBE": 0.15, "PBEsol": 0.26}], "agreement": {"margin": 0.04, "all methods": {"on_each_member's_sign": {"agree": 2, "disagree": 0}, "on_each_pair's_order": {"agree": 1, "disagree": 0}}, "RPBE against r²SCAN+rVV10": {"on_each_member's_sign": {"agree": 2, "disagree": 0}, "on_each_pair's_order": {"agree": 1, "disagree": 0}, "mean_difference": -0.07, "mean_absolute_difference_as_percent_of_the_mean_size": 43.5, "mean_absolute_difference_in_changes_between_members_as_percent_of_their_mean_size": 43.5}, "PBEsol against r²SCAN+rVV10": {"on_each_member's_sign": {"agree": 2, "disagree": 0}, "on_each_pair's_order": {"agree": 1, "disagree": 0}, "mean_difference": 0.0, "mean_absolute_difference_as_percent_of_the_mean_size": 26.1, "mean_absolute_difference_in_changes_between_members_as_percent_of_their_mean_size": 26.1}}}]}